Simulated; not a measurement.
{"property": "cleavage with guests", "host": "GaN", "host_structure": "wurtzite", "plane": "(1 0 -1 0)", "guest": "Be on Ga sites", "coverage": "1.51 per nm², which is 1 in 4 of the plane's own cells", "series": ["The cleavage of wurtzite GaN on (1 0 -1 0), with guests on Ga sites, 1 in 4 cells", "The cleavage of wurtzite GaN on (1 0 -1 0), with Be on Ga sites"], "definition": "The guests lie in an ordered sheet at the cut. The work of separation is the energy to part the crystal at a cut, per unit area, and so is the sum of the two new faces' energies. The rigid one moves the two sides apart with no atom relaxed, and the traction is its slope with the opening. The relaxed work's change for each guest is the guest's energy on the new face less that in the crystal, which is the segregation energy in Rice and Wang's theory of embrittlement. A negative one weakens the crystal. The number of guests is fixed, as in a fast fracture, and every cell is neutral. The relaxed work takes them from their lowest form in the crystal to their lowest on a face, and the rigid one parts the crystal as it has relaxed around them. The rigid values are those of one cut. The cut one layer further along, or one that leaves the guests on the other half, can be weaker. Other defects of the same atoms in the crystal, such as an interstitial guest beside a vacancy, weren't searched, and may be lower. The z axis is the plane's normal, so a slab's upper face is (1 0 -1 0).", "method": "r²SCAN in VASP 6.6.1 (a patched build), on 64 sites that are 11.0 Å thick, in a cell of 8.22 × 8.22 Å at 78°, with about 12.5 Å of vacuum once they're apart. The learned potential PET-MAD ranked the plane's cuts, of which r²SCAN's lowest was taken, and searched the clean faces for a reconstruction in this cell. It then relaxed the guest from the faces' outermost Ga sites, and from each sort of Ga site in the crystal, in 58 relaxations. r²SCAN relaxed the lowest forms, and every value and structure here is DFT's. In the crystal the plane's lattice and the cell's lean were held, and its height relaxed on the coarser mesh, so the traction at no opening isn't quite zero. Moments were tried with the guest in the crystal and on a face. Proposed forms in which a layer peels off were left out, since in a metastable crystal they begin another phase. So were clean faces on which the search's heat or hard shakes had put an atom on another element's site, or sunk one metal below another, which takes diffusion. The slab's middle, with 16 of its atoms, was held as in the crystal. The rest was relaxed on 8 k-points, and the energy is on 15 k-points, with Gaussian smearing of 0.1 eV and, where its faces differ, a dipole correction. A relaxation had that only if the slab has a gap and its two vacuum levels differ by over 1 eV. The closed cell has the same points in the plane, and its cut was opened by lengthening its third vector, with fewer points along that as it opens. All values are from plane waves to 600 eV and the PAW datasets Ga_h, N_GW_new and Be. Stresses were corrected for the basis's Pulay stress. Moments, parallel on each face, were tried on the atoms that lose bonds, in the rigid cut and in any low slab with a gap under 0.6 eV. A magnetic state is given if it's over 4 meV lower, so where moments are just setting in, a traction can be too high by a few per cent of the peak. PBEsol and r²SCAN+rVV10 repeated the key energies, and the traction at r²SCAN's peak, as single points on its structures, strained to their own lattices, but for r²SCAN+rVV10, which is on r²SCAN's. HSE06 repeated the relaxed work on the unstrained structures and 4 k-points, with r²SCAN's change to the finer mesh added. The other functionals had the starting moments of r²SCAN's magnetic states, and tried no others. But where the guest's odd electron had no moment, HSE06 was also run with the cell's moment held at 1 μB, and the lower state is given. Holding it raised the closed cell by 0.04 eV. Bader's charges are from critic2. Neighbours are listed out to 2.38 Å, or to 1.22 times the nearest one's distance if that is more, and gaps are those on the k-mesh. There is no spin–orbit coupling, zero-point motion or temperature.", "known_errors": "Values of this sort haven't been checked against measurements. In a few tests, a finer k-mesh, a thicker slab or single points in a second code, our DFT code, moved a guest's change in the relaxed work by about 0.01 eV, or under 1% of its cell's work. A harder search of 9 random cases moved none by over 0.01 eV. Those forms are included, but a face, or a guest on a site, may have a lower one too. The changes in the rigid work and the traction depend far more on the guest's form, and on how it lies to the cut: with N in AlN, two equally low forms give the first as 0.0 and −1.0 eV. ", "change_in_the_relaxed_work_eV_per_guest": {"r2SCAN": -1.57, "PBEsol": -1.14, "r2SCAN+rVV10": -1.58, "HSE06": -2.08}, "agreement_on_that_change": "The methods agree on the sign. They span 0.94 eV, or 59% of their mean size.", "change_in_the_relaxed_work_percent": {"r2SCAN": -10.2, "PBEsol": -7.8, "r2SCAN+rVV10": -9.2, "HSE06": -14.0}, "change_in_the_rigid_work_eV_per_guest": {"r2SCAN": -1.17, "PBEsol": -0.83, "r2SCAN+rVV10": -1.17}, "change_in_the_peak_traction_percent": {"r2SCAN": -4.3, "PBEsol": -4.3, "r2SCAN+rVV10": -4.4}, "agreement_on_the_traction's_change": "The methods agree on the sign. They span 0.1 percentage points, or 2% of their mean size.", "relaxed_work_of_separation_J_per_m2": {"with_guests": {"r2SCAN": 3.33, "PBEsol": 3.27, "r2SCAN+rVV10": 3.75, "HSE06": 3.08}, "clean": {"r2SCAN": 3.71, "PBEsol": 3.55, "r2SCAN+rVV10": 4.13, "HSE06": 3.58}}, "peak_traction_GPa": {"with_guests": {"r2SCAN": 35.8, "PBEsol": 34.5, "r2SCAN+rVV10": 36.9}, "clean": {"r2SCAN": 37.4, "PBEsol": 36.0, "r2SCAN+rVV10": 38.6}}, "cut": {"bonds_broken_in_the_cell": "8 Ga–N of 1.95 Å", "outermost_atoms": "4 Ga + 4 N on both faces", "gap_between_its_atomic_planes_ang": 1.84}, "perfect_crystal_r2SCAN": {"space_group": "P6_3mc (186)", "conventional_cell_to_which_the_indices_refer": {"a_ang": 3.187, "c_ang": 5.192, "gamma": 120.0}, "gap_eV": 2.31, "atoms": [{"element": "Ga", "neighbours_ang": "4 N at 1.950", "bader_charge_e": 1.63}, {"element": "N", "neighbours_ang": "4 Ga at 1.950", "bader_charge_e": -1.63}]}, "guest_in_the_crystal_r2SCAN": {"distance_from_the_cut's_middle_ang": 0.91, "neighbours_ang": "4 N at 1.828", "bader_charge_e": 1.71, "expansion_along_the_normal_ang": -0.06, "gap_eV": 0.0, "starts_on_the_coarser_mesh": [{"start": "one of the search's", "ended": "as the one given"}, {"start": "a shake of the best", "energy_eV": 0.0}], "structure": {"cell_ang": [[6.375, -5.192, 0.0], [6.375, 5.192, 0.0], [0.0, 0.0, 10.979]], "atoms_ang": ["Ga 0.000 0.043 0.877", "N 0.000 -1.931 0.916", "Ga 1.589 -2.598 1.819", "N 1.583 -4.556 1.817", "Ga 1.594 -0.003 3.654", "N 1.596 -1.960 3.664", "Ga 3.198 -2.599 4.576", "N 3.186 -4.555 4.574", "Ga 3.188 -0.003 6.417", "N 3.200 -1.960 6.420", "Ga 4.803 -2.594 7.369", "N 4.782 -4.551 7.317", "Ga 4.801 -0.052 9.167", "N 4.876 -1.996 9.210", "N 6.375 -4.435 10.060", "Ga 3.188 -0.001 0.909", "N 3.184 -1.954 0.916", "Ga 4.808 -2.592 1.780", "N 4.778 -4.549 1.824", "Ga 4.782 -0.005 3.652", "N 4.787 -1.960 3.643", "Ga 6.375 -2.599 4.570", "N 6.375 -4.555 4.570", "Ga 6.375 -0.003 6.411", "N 6.375 -1.955 6.403", "Ga 7.947 -2.594 7.369", "N 7.967 -4.551 7.317", "Ga 7.949 -0.052 9.167", "N 7.873 -1.996 9.210", "Ga 9.521 -2.590 10.053", "N 9.573 -4.552 10.055", "Ga 6.375 -0.058 0.886", "N 6.375 -1.998 0.803", "Ga 7.941 -2.592 1.780", "N 7.971 -4.549 1.824", "Ga 7.967 -0.005 3.652", "N 7.963 -1.960 3.643", "Ga 9.552 -2.599 4.576", "N 9.563 -4.555 4.574", "Ga 9.561 -0.003 6.417", "N 9.549 -1.960 6.420", "Ga 11.151 -2.597 7.335", "N 11.158 -4.556 7.330", "Ga 11.185 0.038 9.172", "N 11.147 -1.935 9.162", "Ga 12.750 -2.592 10.065", "N 12.750 -4.533 10.060", "Ga 9.561 -0.001 0.909", "N 9.565 -1.954 0.916", "Ga 11.160 -2.598 1.819", "N 11.166 -4.556 1.817", "Ga 11.155 -0.003 3.654", "N 11.153 -1.960 3.664", "Ga 12.750 -2.600 4.577", "N 12.750 -4.554 4.572", "Ga 12.750 -0.002 6.410", "N 12.750 -1.959 6.414", "Ga 14.349 -2.597 7.335", "N 14.341 -4.556 7.330", "Ga 14.314 0.038 9.172", "N 14.352 -1.935 9.162", "Ga 15.978 -2.590 10.053", "N 15.926 -4.552 10.055", "Be 6.375 -2.606 10.064"]}}, "guest_on_a_face_r2SCAN": {"face": "upper", "height_over_the_host's_outermost_atom_ang": -0.46, "neighbours_ang": "3 N at 1.683", "bader_charge_e": 1.7, "moment_muB": 0.0, "slab_gap_eV": 0.9, "ionisation_energy_of_the_highest_filled_level_which_may_be_a_surface_state_eV": {"upper_face": 5.67, "lower_face": 5.83}, "moment_muB_per_cell": 1.0, "starts_on_the_coarser_mesh": [{"start": "one of the search's", "energy_eV": 0.45, "face": "upper", "height_over_the_host's_outermost_atom_ang": -0.43, "neighbours_ang": "1 N at 1.623, 2 N at 1.712"}, {"start": "a trial of moments", "ended": "as the one given"}, {"start": "a shake of the best", "energy_eV": 0.0}], "structure": {"cell_ang": [[6.375, -5.192, 0.0], [6.375, 5.192, 0.0], [0.0, 0.0, 21.7]], "atoms_ang": ["Ga 0.000 -0.173 6.524", "N 0.000 -1.968 6.281", "Ga 1.594 -2.589 7.079", "N 1.594 -4.540 7.155", "Ga 1.594 -0.026 9.056", "N 1.594 -1.971 9.021", "Ga 3.187 -2.597 9.930", "N 3.187 -4.552 9.930", "Ga 3.187 -0.001 11.771", "N 3.187 -1.956 11.771", "Ga 4.792 -2.597 12.669", "N 4.786 -4.555 12.666", "Ga 4.803 -0.028 14.640", "N 4.888 -1.980 14.566", "N 6.375 -4.338 15.105", "Ga 3.188 -0.172 6.524", "N 3.187 -1.968 6.280", "Ga 4.781 -2.589 7.078", "N 4.781 -4.540 7.153", "Ga 4.782 -0.028 9.058", "N 4.781 -1.973 9.020", "Ga 6.375 -2.597 9.930", "N 6.375 -4.552 9.930", "Ga 6.375 -0.001 11.771", "N 6.375 -1.956 11.771", "Ga 7.958 -2.597 12.669", "N 7.963 -4.555 12.666", "Ga 7.946 -0.028 14.640", "N 7.862 -1.980 14.566", "Ga 9.496 -2.754 15.163", "N 9.573 -4.559 15.414", "Ga 6.375 -0.172 6.525", "N 6.375 -1.967 6.280", "Ga 7.968 -2.589 7.078", "N 7.968 -4.540 7.153", "Ga 7.968 -0.028 9.058", "N 7.969 -1.973 9.020", "Ga 9.562 -2.597 9.930", "N 9.562 -4.552 9.930", "Ga 9.562 -0.001 11.771", "N 9.562 -1.956 11.771", "Ga 11.151 -2.629 12.650", "N 11.154 -4.571 12.686", "Ga 11.107 0.021 14.569", "N 11.135 -1.927 14.561", "Ga 12.749 -2.759 15.152", "N 12.749 -4.539 15.423", "Ga 9.562 -0.172 6.524", "N 9.562 -1.968 6.280", "Ga 11.156 -2.589 7.079", "N 11.155 -4.540 7.155", "Ga 11.156 -0.026 9.056", "N 11.156 -1.971 9.021", "Ga 12.749 -2.597 9.930", "N 12.749 -4.552 9.930", "Ga 12.749 -0.001 11.771", "N 12.749 -1.956 11.771", "Ga 14.348 -2.629 12.650", "N 14.345 -4.571 12.686", "Ga 14.392 0.021 14.569", "N 14.364 -1.927 14.561", "Ga 16.003 -2.754 15.163", "N 15.926 -4.559 15.414", "Be 6.375 -2.663 14.963"]}}, "clean_slab_r2SCAN": {"slab_gap_eV": 1.92, "ionisation_energy_of_the_highest_filled_level_which_may_be_a_surface_state_eV": 5.81, "largest_move_from_the_crystal's_sites_ang": 0.32}, "rigid_opening_with_guests_r2SCAN": {"columns": ["opening_ang", "energy_J_per_m2", "traction_GPa", "gap_eV", "largest_moment_muB"], "rows": ["0 | 0.0 | 0.14 | 0.0 | –", "0.25 | 0.471 | 31.0 | 0.0 | –", "0.45 | 1.153 | 35.8 | 0.0 | –", "0.65 | 1.843 | 33.1 | 0.0 | –", "0.9 | 2.596 | 26.7 | 0.0 | 0.14", "1.4 | 3.579 | 13.8 | 0.0 | 0.43", "2.2 | 4.214 | 4.23 | 0.25 | 0.57", "apart | 4.496 | – | 0.25 | 0.59"]}, "rigid_opening_clean_r2SCAN": {"columns": ["opening_ang", "energy_J_per_m2", "traction_GPa", "gap_eV"], "rows": ["0 | 0.0 | 0.19 | 2.31", "0.25 | 0.491 | 32.5 | 2.12", "0.45 | 1.204 | 37.4 | 1.92", "0.65 | 1.931 | 35.0 | 1.71", "0.9 | 2.73 | 28.5 | 1.45", "1.4 | 3.792 | 15.0 | 1.02", "2.2 | 4.479 | 4.8 | 0.72", "apart | 4.778 | – | 0.74"]}, "run_times": ["r²SCAN relaxation of the crystal, in VASP (4 atoms): 266 s on 16 vCPUs (AMD EPYC).", "a search of cuts and their faces on the learned potential PET-MAD (16 atoms): 116 s on 16 vCPUs (AMD EPYC).", "r²SCAN relaxation of a slab, in VASP (16 atoms): 957 s on 16 vCPUs (AMD EPYC).", "r²SCAN relaxation of a slab, from a shake, in VASP (16 atoms): 682 s on 16 vCPUs (AMD EPYC).", "a search of faces in a wider cell on the learned potential PET-MAD (64 atoms): 796 s on 16 vCPUs (AMD EPYC).", "r²SCAN relaxation of a slab, in VASP, 4 runs (64 atoms): 1,325 to 8,513 s each on 32 vCPUs (AMD EPYC, Intel Xeon).", "r²SCAN relaxation of a slab, from a shake, in VASP, 2 runs (64 atoms): 5,684 to 7,189 s each on 32 vCPUs (AMD EPYC).", "a search of a guest's sites on the learned potential PET-MAD (64 atoms): 275 s on 16 vCPUs (AMD EPYC).", "r²SCAN single point of the closed cell, in VASP, 5 runs (64 atoms): 371 to 1,386 s each on 32 vCPUs (AMD EPYC, Intel Xeon).", "r²SCAN single point of a slab, in VASP, 6 runs (64 atoms): 1,349 to 5,344 s each on 32 vCPUs (AMD EPYC, Intel Xeon).", "r²SCAN single point of a partly opened cut, in VASP, 12 runs (64 atoms): 931 to 9,306 s each on 32 vCPUs (AMD EPYC, Intel Xeon).", "PBEsol relaxation of the crystal, in VASP (4 atoms): 34 s on 16 vCPUs (AMD EPYC).", "PBEsol single point of the closed cell, in VASP, 2 runs (64 atoms): 650 to 658 s each on 32 vCPUs (AMD EPYC).", "PBEsol single point of a slab, in VASP, 5 runs (64 atoms): 1,044 to 2,711 s each on 32 vCPUs (AMD EPYC).", "PBEsol single point of a partly opened cut, in VASP, 2 runs (64 atoms): 614 to 927 s each on 32 vCPUs (AMD EPYC).", "r²SCAN+rVV10 single point of the closed cell, in VASP, 2 runs (64 atoms): 1,183 to 3,183 s each on 32 vCPUs (AMD EPYC).", "r²SCAN+rVV10 single point of a slab, in VASP, 4 runs (64 atoms): 1,398 to 4,395 s each on 32 vCPUs (AMD EPYC, Intel Xeon).", "r²SCAN+rVV10 single point of a partly opened cut, in VASP, 2 runs (64 atoms): 1,674 to 3,068 s each on 32 vCPUs (AMD EPYC, Intel Xeon).", "HSE06 single point of the closed cell, in VASP, 3 runs (64 atoms): 3,722 to 7,921 s each on 32 vCPUs (AMD EPYC).", "HSE06 single point of a slab, in VASP, 2 runs (64 atoms): 10,898 to 16,280 s each on 32 vCPUs (AMD EPYC).", "r²SCAN relaxation of the crystal with its guest, in VASP (64 atoms): 2,267 s on 32 vCPUs (AMD EPYC).", "r²SCAN trial of moments, in VASP (64 atoms): 2,742 s on 32 vCPUs (AMD EPYC).", "r²SCAN relaxation of the crystal with its guest, from a shake, in VASP (64 atoms): 4,176 s on 32 vCPUs (Intel Xeon)."]}